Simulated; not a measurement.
{"formula": "Ca5ScZn6", "space_group": "Cmmm", "property": "Bader charges", "method": {"name": "r²SCAN, with Bader's analysis of the density", "program": "our DFT code", "known_error": "In our tests on over 100 crystals, our DFT code's and VASP's mean charges of an element differed by 0.01 e in the median, and by about 0.3 e at most, in perchlorates, where our DFT code's match a calculation with all the electrons."}, "notes": ["Sites are numbered by element in the order of the structure's list, and are given only where an element's atoms differ by 0.05 e or more.", "A Bader charge is not an oxidation state: in a salt it's usually smaller, and in an alloy it also counts how the atoms share the space.", "Our own script averages the atoms' charges, and gives any maximum of the density on a bond between two like atoms of a non-metal or metalloid to those atoms.", "Electrons between the atoms, as in an electride, count as an atom's unless the density has a maximum there."], "structure": {"cell": {"a": 5.051, "b": 15.341, "c": 7.183}, "sites": [["Ca", "2a", 0, 0, 0], ["Ca", "4i", 0, 0.3311, 0], ["Ca", "4j", 0, 0.331, 0.5], ["Sc", "2d", 0, 0, 0.5], ["Zn", "4l", 0, 0.5, 0.2846], ["Zn", "8n", 0, 0.1552, 0.266]], "relaxed_in": "r²SCAN", "starting_structure": "a guess, made by putting other elements into a known structure and scaling its cell"}, "values": {"mean_charges_e": {"Ca": 1.29, "Sc": 1.41, "Zn": -1.31}, "charges_of_unlike_sites_e": {"Zn1": -1.24, "Zn2": -1.34}, "mean_basin_volumes_Å3": {"Ca": 15.2, "Sc": 13.7, "Zn": 31.4}}, "ground_state": {"method": "r²SCAN", "program": "our DFT code", "energy_above_hull_meV_per_atom": 36, "magnetic_order": "none"}, "run_times": {"this_property": ["Our DFT code, r²SCAN single point with Bader charges (12 atoms, 320 k-points): 16 s on 16 vCPUs (AMD EPYC)."]}}